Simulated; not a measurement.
{"material": "I4mm Pb₂ZrTiO₆(110) [perovskite (100)] on Pbam Bi₂Al₄O₉(001)", "family": "junctions of semiconductors and insulators", "design": {"substrate": "Bi2Al4O9", "film": "Pb2ZrTiO6", "fit": 1}, "method": "One abrupt interface between two stoichiometric slabs in vacuum, at 0 K, with the film strained to the substrate. Indices are on the axes of each space group's standard setting. Each crystal was relaxed beforehand in r²SCAN+rVV10 in VASP. The learned potential PET-MAD ranked its faces and endings, and with D3 chose the arrangement, and but for magnetic metals and some other magnets set the film's thinning and inner displacements and each slab's far face, which DFT holds as they are. r²SCAN+rVV10 in our DFT code (PAW, 480 eV, dipole correction) relaxed up to 6 Å on each side of the interface, and the same atoms of each slab alone, for up to three pairs of endings. The values are those of the pair with the highest work of separation less the cost of its two cuts, which is the potential's less what the bare slabs gain in DFT. Band edges are those of the unstrained bulk crystals in HSE06, plus any spin–orbit shift, lined up by the atoms' potentials in each slab's middle, and followed to the interface along any field there. The spin–orbit shifts of Bi₂Al₄O₉ and Pb₂ZrTiO₆ are HSE06's own, on that build. They're how far the whole zone's edges move, against the mean potential, when the coupling is turned on.", "check_against_measurements": {"summary": "The valence offsets were compared with published measurements on 103 pairs, whatever face was measured, and the conduction offsets on 40, many of them derived from measured gaps. They were 0.91 and 0.93 eV off (root mean square). Half of the valence offsets were within 0.38 eV, but 19 missed by over 1 eV, and the worst by 3.9 eV. Sorted afterwards, those with a face that is said to be made neutral by a partly filled plane, or with a warning of a field, did no better than predicting no change, and those with a gap of over 6 eV were about 1.2 eV off. The work and the dipole are unchecked. About a fifth of the library was added after this comparison: most of its magnets, ordered alloys and semimetals, every crystal of over 24 atoms, and those with Pr, Nd or a noble gas.", "properties": {"valence offset": {"bar": "missed, with a mean error in a change of 0.92 eV, against a bar of 0.35 and 1.76 for predicting no change", "least_change_taken_as_resolved": "0.95 eV"}, "conduction offset": {"bar": "missed, with a mean error in a change of 0.70 eV, against a bar of 0.35 and 1.42 for predicting no change", "least_change_taken_as_resolved": "0.95 eV"}}}, "known_limit": "Our DFT code often warns that a k-mesh, which is shifted off Γ, lacks the crystal's symmetry. For 107 bulk crystals with that warning, the HSE06 gaps were within 0.1 eV of VASP's. Its effect on the slabs is untested.", "warnings": ["Only those faces of Bi₂Al₄O₉ that have small cells were tried, so it may have one of lower energy.", "Pb₂ZrTiO₆ is a small ordered cell, which stands for a crystal whose mixed atoms are usually disordered. Its gap and band edges may differ from a random one's by a few tenths of an eV.", "Nothing tests how far the two crystals would react in time, or whether this interface could be grown. Other faces, endings or oxygen contents can give very different values."], "caution": "Some of these results are doubtful; see the notes after them.", "substrate": {"formula": "Bi2Al4O9", "space_group": "Pbam", "lattice_lengths_A": [7.695, 8.102, 5.677], "face": "(001)", "cells_in_the_ending": 1, "outer_planes_before_relaxing": "Bi₂O₂, Al₂O₄ at 1.4 Å, Al₄O₆ at 2.8 Å (the cut goes through a plane of Bi₄O₄, and leaves it partly filled, with Bi₂O₂)", "on_the_relaxed_bare_face": "each element's outermost atom lies at a depth of 0.0 Å for O, 0.1 Å for Bi and 1.6 Å for Al", "hse06_gap_eV": 3.81, "r2scan_rvv10_gap_without_spin_orbit_coupling_eV": 3.17, "spin_orbit_coupling_included": true, "bare_ionisation_energy_eV": 5.95, "bare_electron_affinity_eV": 2.14}, "film": {"formula": "Pb2ZrTiO6", "space_group": "I4mm", "lattice_lengths_A": [5.683, 5.683, 8.287], "face": "(110)", "cells_in_the_ending": 1, "outer_planes_before_relaxing": "ZrTiO₄, Pb₂O₂ at 2.0 Å", "on_the_relaxed_bare_face": "each element's outermost atom lies at a depth of 0.0 Å for O, 0.3 Å for Zr, 0.4 Å for Ti and 1.8 Å for Pb", "note": "The lattice lengths are the unstrained crystal's, and the bare levels the strained film's.", "hse06_gap_eV": 3.11, "r2scan_rvv10_gap_without_spin_orbit_coupling_eV": 2.58, "spin_orbit_coupling_included": true, "bare_ionisation_energy_eV": 6.3, "bare_electron_affinity_eV": 3.18}, "fit": "2 cells of Pb₂ZrTiO₆(110) on 1 of Bi₂Al₄O₉(001), with [1-10] along [100], in 62.3 Å² and 220 atoms; the film is strained by −2.2% and −4.2% in the plane and +2.8% along its normal", "values": {"valence_offset_eV": 0.7, "conduction_offset_eV": -0.0, "work_of_separation_J_per_m2": 0.99, "shortest_distance_across_A": 2.16, "interface_dipole_eV": 1.04, "alignment": "between types I and II, as the two conduction edges are nearly level"}, "standard_errors": {}, "definitions": {"valence_offset_eV": "The film's valence edge less the substrate's.", "conduction_offset_eV": "The film's conduction edge less the substrate's.", "work_of_separation_J_per_m2": "The energy to part the interface into two relaxed slabs, with the film still strained.", "shortest_distance_across_A": "The shortest distance between an atom of the substrate and one of the film.", "interface_dipole_eV": "How far joining raises the film's levels against the substrate's, from where a common vacuum level puts them."}, "search": ["the learned potential PET-MAD, with D3's dispersion, relaxed 32 placings of 2 pairs of endings, and has a work of separation of 1.02 J/m² for this one", "Bi₂Al₄O₉ ends, before relaxing and in one cell of its face, in Bi₂O₂, Al₂O₄ at 1.4 Å, Al₄O₆ at 2.8 Å (the cut goes through a plane of Bi₄O₄, and leaves it partly filled, with Bi₂O₂)", "Pb₂ZrTiO₆ ends, before relaxing and in one cell of its face, in ZrTiO₄, Pb₂O₂ at 2.0 Å", "Pb₂ZrTiO₆'s indices are on its ordered cell's axes, and its (110) is the (100) face of its parent perovskite"], "other_endings": ["in the same DFT with Pb₂ZrTiO₆ ending in Pb₂O₂, ZrTiO₄ at 2.1 Å, which ranks 0.54 J/m² behind: valence offset +0.40 eV, conduction offset −0.30 eV, dipole −0.07 eV and work of separation 0.46 J/m², with a bare ionisation energy of 5.48 eV for Pb₂ZrTiO₆ and O–Bi nearest across (its joined cell's furthest atom, of O, moved 0.50 Å)"], "bonding": "shortest distance across 2.16 Å (Zr–O, the film's atom first); contacts within 1.17 times their covalent radii and 0.7 Å of both atoms' shortest: Zr–O 3.2 per nm² at 2.16 Å, O–Bi 3.2 per nm² at 2.43–2.44 Å", "structure": {"cell_A": [[7.695, 0.0, 0.0], [0.0, 8.102, 0.0], [0.0, 0.0, 57.6]], "symbols": "Bi Bi O O O O O O Al Al Al Al Al Al O O O O O O Al Al O O O O Bi Bi Bi Bi O O O O O O O O Al Al Al Al Al Al O O O O O O Al Al O O O O Bi Bi Bi Bi O O O O O O O O Al Al Al Al Al Al O O O O O O Al Al O O O O Bi Bi Bi Bi O O O O O O O O Al Al Al Al Al Al O O O O O O Al Al O O O O Bi Bi O O O Pb Pb O Zr Ti O O O O O Pb Pb O Zr Ti O O O O O Pb Pb O Zr Ti O O O O O Pb Pb O Zr Ti O O O O O Pb Pb O Zr Ti O O O O O Pb Pb O Zr Ti O O O O O Pb Pb O Zr Ti O O O O O Pb Pb O Zr Ti O O O O O Pb Pb O Zr Ti O O O O O Pb Pb O Zr Ti O O O O", "substrate_atoms": 120, "positions_from_the_learned_potential_A": [[6.68, 5.65, 7.22], [4.87, 1.59, 7.21], [6.65, 7.71, 7.09], [4.89, 3.66, 7.09], [6.57, 1.71, 8.51], [0.59, 6.31, 8.48], [4.98, 5.76, 8.51], [3.26, 2.25, 8.48], [7.45, 0.03, 8.65], [4.09, 4.07, 8.65], [6.63, 2.75, 9.98], [1.17, 5.35, 9.87], [2.68, 1.3, 9.87], [4.91, 6.8, 9.98], [0.11, 4.0, 10.12], [3.73, 8.05, 10.12], [6.52, 7.49, 10.05], [1.0, 0.72, 9.79], [2.84, 4.77, 9.78], [5.02, 3.43, 10.05], [0.0, 0.01, 11.31], [3.84, 4.06, 11.31], [1.03, 6.47, 11.28], [6.77, 1.68, 11.39], [2.82, 2.42, 11.28], [4.78, 5.73, 11.39], [6.41, 5.39, 12.77], [1.28, 2.71, 12.77], [2.56, 6.76, 12.77], [5.13, 1.34, 12.77], [6.59, 7.55, 12.77], [1.1, 0.55, 12.77], [2.75, 4.61, 12.77], [4.95, 3.5, 12.77], [6.72, 1.67, 14.19], [0.97, 6.43, 14.19], [4.82, 5.72, 14.19], [2.87, 2.38, 14.19], [0.0, 0.0, 14.24], [3.85, 4.05, 14.24], [6.55, 2.74, 15.6], [1.14, 5.36, 15.6], [2.7, 1.31, 15.6], [4.99, 6.79, 15.6], [0.0, 4.05, 15.6], [3.85, 0.0, 15.6], [6.64, 7.4, 15.6], [1.06, 0.71, 15.6], [2.79, 4.76, 15.6], [4.91, 3.34, 15.6], [0.0, 0.0, 16.96], [3.85, 4.05, 16.96], [0.97, 6.43, 17.02], [6.72, 1.67, 17.02], [2.87, 2.38, 17.02], [4.82, 5.72, 17.02], [6.41, 5.39, 18.44], [1.28, 2.71, 18.44], [2.56, 6.76, 18.44], [5.13, 1.34, 18.44], [6.59, 7.55, 18.44], [1.1, 0.55, 18.44], [2.75, 4.61, 18.44], [4.95, 3.5, 18.44], [6.72, 1.67, 19.86], [0.97, 6.43, 19.86], [4.82, 5.72, 19.86], [2.87, 2.38, 19.86], [0.0, 0.0, 19.92], [3.85, 4.05, 19.92], [6.55, 2.74, 21.28], [1.14, 5.36, 21.28], [2.7, 1.31, 21.28], [4.99, 6.79, 21.28], [0.0, 4.05, 21.28], [3.85, 0.0, 21.28], [6.64, 7.4, 21.28], [1.06, 0.71, 21.28], [2.79, 4.76, 21.28], [4.91, 3.34, 21.28], [0.0, 0.0, 22.64], [3.85, 4.05, 22.64], [0.97, 6.43, 22.7], [6.72, 1.67, 22.7], [2.87, 2.38, 22.7], [4.82, 5.72, 22.7], [6.42, 5.37, 24.09], [1.31, 2.7, 24.13], [2.54, 6.75, 24.13], [5.12, 1.32, 24.09], [6.59, 7.53, 24.13], [1.09, 0.55, 24.11], [2.76, 4.61, 24.11], [4.96, 3.48, 24.13], [6.67, 1.63, 25.57], [0.93, 6.41, 25.53], [4.88, 5.69, 25.58], [2.93, 2.36, 25.53], [7.69, 8.1, 25.58], [3.85, 4.05, 25.58], [6.51, 2.72, 26.98], [1.07, 5.37, 26.97], [2.78, 1.32, 26.97], [5.04, 6.78, 26.99], [7.67, 4.03, 26.96], [3.88, 8.08, 26.97], [6.69, 7.38, 27.04], [1.16, 0.65, 26.89], [2.69, 4.7, 26.89], [4.86, 3.33, 27.04], [0.15, 8.08, 28.23], [3.7, 4.03, 28.23], [1.09, 6.42, 28.42], [6.96, 1.72, 28.37], [2.76, 2.37, 28.42], [4.59, 5.78, 28.38], [0.84, 2.67, 29.5], [3.01, 6.71, 29.51], [0.78, 0.5, 29.87], [3.11, 4.53, 29.89], [7.59, 7.99, 50.5], [1.82, 2.69, 50.51], [5.57, 2.46, 50.51], [0.41, 4.54, 50.41], [0.03, 0.41, 48.5], [0.07, 4.49, 48.54], [7.32, 2.36, 48.69], [0.55, 6.3, 48.39], [1.93, 3.75, 48.41], [5.91, 4.72, 48.62], [0.06, 4.19, 46.48], [5.86, 2.57, 46.38], [2.01, 2.57, 46.36], [0.06, 0.22, 46.38], [0.09, 4.47, 44.36], [0.09, 0.42, 44.36], [0.04, 6.4, 44.36], [0.03, 2.22, 44.35], [5.77, 4.16, 44.36], [2.06, 4.15, 44.36], [0.06, 0.18, 42.34], [2.06, 2.64, 42.3], [5.91, 2.64, 42.27], [0.05, 4.23, 42.24], [0.09, 0.42, 40.22], [0.09, 4.47, 40.22], [0.04, 2.35, 40.22], [0.03, 6.27, 40.22], [1.93, 4.16, 40.23], [5.91, 4.15, 40.22], [0.06, 4.23, 38.21], [5.91, 2.64, 38.17], [2.06, 2.64, 38.14], [0.05, 0.18, 38.11], [0.1, 4.46, 36.13], [0.1, 0.45, 36.0], [7.44, 6.41, 36.04], [0.31, 2.27, 36.09], [5.79, 3.95, 36.18], [2.09, 4.54, 36.07], [7.64, 0.33, 34.04], [1.94, 2.39, 33.71], [5.74, 2.5, 34.21], [7.46, 4.32, 34.02], [0.02, 0.32, 31.86], [7.66, 4.46, 32.22], [0.16, 2.42, 31.89], [0.17, 6.32, 32.05], [1.9, 4.33, 32.34], [5.96, 4.36, 31.56], [3.74, 3.94, 50.5], [5.67, 6.74, 50.51], [1.72, 6.51, 50.51], [4.25, 0.49, 50.41], [3.88, 4.46, 48.5], [3.92, 0.44, 48.54], [3.47, 6.42, 48.69], [4.4, 2.25, 48.39], [5.77, 7.8, 48.41], [2.06, 0.67, 48.62], [3.91, 0.14, 46.48], [2.02, 6.62, 46.38], [5.86, 6.63, 46.36], [3.91, 4.27, 46.38], [3.93, 0.42, 44.36], [3.94, 4.47, 44.36], [3.89, 2.35, 44.36], [3.88, 6.27, 44.35], [1.93, 0.11, 44.36], [5.91, 0.1, 44.36], [3.9, 4.23, 42.34], [5.91, 6.69, 42.3], [2.06, 6.69, 42.27], [3.9, 0.18, 42.24], [3.93, 4.47, 40.22], [3.94, 0.42, 40.22], [3.89, 6.4, 40.22], [3.88, 2.22, 40.22], [5.77, 0.11, 40.23], [2.06, 0.1, 40.22], [3.9, 0.18, 38.21], [2.06, 6.69, 38.17], [5.91, 6.69, 38.14], [3.9, 4.23, 38.11], [3.89, 0.42, 36.14], [3.94, 4.48, 36.0], [3.7, 2.38, 36.01], [4.24, 6.31, 36.09], [1.92, 8.03, 36.11], [5.91, 0.48, 36.18], [4.15, 4.39, 34.04], [5.9, 6.54, 34.18], [2.04, 6.46, 33.68], [4.15, 0.25, 34.02], [3.96, 4.38, 31.84], [4.02, 0.42, 32.22], [3.78, 6.46, 31.89], [3.89, 2.29, 32.1], [5.73, 0.26, 31.57], [2.1, 0.32, 32.25]], "relaxed_positions_A": [[6.68, 5.65, 7.22], [4.87, 1.59, 7.21], [6.65, 7.71, 7.09], [4.89, 3.66, 7.09], [6.57, 1.71, 8.51], [0.59, 6.31, 8.48], [4.98, 5.76, 8.51], [3.26, 2.25, 8.48], [7.45, 0.03, 8.65], [4.09, 4.07, 8.65], [6.63, 2.75, 9.98], [1.17, 5.35, 9.87], [2.68, 1.3, 9.87], [4.91, 6.8, 9.98], [0.11, 4.0, 10.12], [3.73, 8.05, 10.12], [6.52, 7.49, 10.05], [1.0, 0.72, 9.79], [2.84, 4.77, 9.78], [5.02, 3.43, 10.05], [0.0, 0.01, 11.31], [3.84, 4.06, 11.31], [1.03, 6.47, 11.28], [6.77, 1.68, 11.39], [2.82, 2.42, 11.28], [4.78, 5.73, 11.39], [6.41, 5.39, 12.77], [1.28, 2.71, 12.77], [2.56, 6.76, 12.77], [5.13, 1.34, 12.77], [6.59, 7.55, 12.77], [1.1, 0.55, 12.77], [2.75, 4.61, 12.77], [4.95, 3.5, 12.77], [6.72, 1.67, 14.19], [0.97, 6.43, 14.19], [4.82, 5.72, 14.19], [2.87, 2.38, 14.19], [0.0, 0.0, 14.24], [3.85, 4.05, 14.24], [6.55, 2.74, 15.6], [1.14, 5.36, 15.6], [2.7, 1.31, 15.6], [4.99, 6.79, 15.6], [0.0, 4.05, 15.6], [3.85, 0.0, 15.6], [6.64, 7.4, 15.6], [1.06, 0.71, 15.6], [2.79, 4.76, 15.6], [4.91, 3.34, 15.6], [0.0, 0.0, 16.96], [3.85, 4.05, 16.96], [0.97, 6.43, 17.02], [6.72, 1.67, 17.02], [2.87, 2.38, 17.02], [4.82, 5.72, 17.02], [6.41, 5.39, 18.44], [1.28, 2.71, 18.44], [2.56, 6.76, 18.44], [5.13, 1.34, 18.44], [6.59, 7.55, 18.44], [1.1, 0.55, 18.44], [2.75, 4.61, 18.44], [4.95, 3.5, 18.44], [6.72, 1.67, 19.86], [0.97, 6.43, 19.86], [4.82, 5.72, 19.86], [2.87, 2.38, 19.86], [0.0, 0.0, 19.92], [3.85, 4.05, 19.92], [6.55, 2.74, 21.28], [1.14, 5.36, 21.28], [2.7, 1.31, 21.28], [4.99, 6.79, 21.28], [0.0, 4.05, 21.28], [3.85, 0.0, 21.28], [6.64, 7.4, 21.28], [1.06, 0.71, 21.28], [2.79, 4.76, 21.28], [4.91, 3.34, 21.28], [0.0, 0.0, 22.64], [3.85, 4.05, 22.64], [0.97, 6.43, 22.7], [6.72, 1.67, 22.7], [2.87, 2.38, 22.7], [4.82, 5.72, 22.7], [6.42, 5.37, 24.11], [1.3, 2.71, 24.13], [2.55, 6.76, 24.14], [5.12, 1.32, 24.11], [6.58, 7.53, 24.13], [1.1, 0.56, 24.11], [2.75, 4.61, 24.11], [4.96, 3.48, 24.13], [6.68, 1.63, 25.57], [0.94, 6.42, 25.52], [4.87, 5.69, 25.57], [2.91, 2.38, 25.52], [7.7, 8.1, 25.57], [3.85, 4.05, 25.57], [6.51, 2.73, 26.97], [1.06, 5.37, 26.96], [2.79, 1.32, 26.96], [5.03, 6.79, 26.97], [7.64, 4.05, 26.84], [3.91, 8.11, 26.83], [6.69, 7.38, 27.03], [1.16, 0.64, 26.89], [2.69, 4.69, 26.89], [4.86, 3.34, 27.03], [0.16, 8.07, 28.23], [3.7, 4.03, 28.23], [1.07, 6.4, 28.42], [6.96, 1.74, 28.36], [2.78, 2.36, 28.42], [4.58, 5.8, 28.36], [0.85, 2.64, 29.53], [3.0, 6.68, 29.56], [0.78, 0.49, 29.87], [3.11, 4.52, 29.89], [7.59, 7.98, 50.49], [1.82, 2.68, 50.5], [5.57, 2.45, 50.5], [0.4, 4.53, 50.4], [0.03, 0.4, 48.5], [0.07, 4.48, 48.54], [7.32, 2.35, 48.68], [0.55, 6.29, 48.39], [1.92, 3.74, 48.4], [5.91, 4.71, 48.61], [0.06, 4.18, 46.47], [5.86, 2.56, 46.37], [2.0, 2.56, 46.35], [0.06, 0.21, 46.38], [0.08, 4.46, 44.35], [0.09, 0.41, 44.35], [0.04, 6.39, 44.35], [0.03, 2.21, 44.35], [5.77, 4.15, 44.35], [2.06, 4.14, 44.35], [0.05, 0.17, 42.33], [2.05, 2.63, 42.29], [5.9, 2.63, 42.27], [0.05, 4.22, 42.23], [0.08, 0.41, 40.22], [0.09, 4.46, 40.22], [0.04, 2.34, 40.22], [0.03, 6.26, 40.22], [1.92, 4.15, 40.22], [5.91, 4.14, 40.22], [0.05, 4.22, 38.2], [5.9, 2.63, 38.16], [2.06, 2.63, 38.14], [0.05, 0.17, 38.1], [0.1, 4.45, 36.14], [0.1, 0.43, 36.02], [7.44, 6.41, 36.03], [0.3, 2.26, 36.08], [5.79, 3.96, 36.17], [2.09, 4.53, 36.04], [7.65, 0.34, 34.02], [1.95, 2.39, 33.74], [5.76, 2.47, 34.22], [7.45, 4.31, 34.01], [0.01, 0.31, 31.87], [7.67, 4.45, 32.21], [0.17, 2.42, 31.86], [0.18, 6.33, 32.05], [1.9, 4.33, 32.34], [5.96, 4.35, 31.54], [3.74, 3.93, 50.49], [5.67, 6.73, 50.5], [1.72, 6.5, 50.5], [4.25, 0.48, 50.4], [3.88, 4.45, 48.5], [3.92, 0.42, 48.54], [3.47, 6.4, 48.68], [4.4, 2.24, 48.39], [5.77, 7.79, 48.4], [2.06, 0.66, 48.61], [3.9, 0.13, 46.47], [2.01, 6.61, 46.37], [5.85, 6.61, 46.35], [3.91, 4.26, 46.38], [3.93, 0.41, 44.35], [3.93, 4.46, 44.35], [3.88, 2.34, 44.35], [3.87, 6.26, 44.35], [1.92, 0.1, 44.35], [5.91, 0.09, 44.35], [3.9, 4.22, 42.33], [5.9, 6.68, 42.29], [2.06, 6.68, 42.27], [3.9, 0.17, 42.23], [3.93, 4.46, 40.22], [3.93, 0.41, 40.22], [3.88, 6.39, 40.22], [3.87, 2.21, 40.22], [5.77, 0.1, 40.22], [2.06, 0.09, 40.22], [3.9, 0.17, 38.2], [2.05, 6.68, 38.16], [5.9, 6.68, 38.14], [3.9, 4.22, 38.1], [3.89, 0.41, 36.14], [3.94, 4.47, 36.02], [3.7, 2.38, 35.97], [4.24, 6.31, 36.08], [1.92, 8.03, 36.09], [5.91, 0.49, 36.17], [4.15, 4.4, 34.03], [5.89, 6.51, 34.17], [2.04, 6.46, 33.7], [4.16, 0.24, 34.01], [3.97, 4.36, 31.87], [4.01, 0.42, 32.21], [3.77, 6.46, 31.86], [3.9, 2.29, 32.11], [5.73, 0.25, 31.56], [2.11, 0.33, 32.24]], "largest_force_eV_per_A": 0.064}, "notes_on_the_results": {"warnings": ["Bi₂Al₄O₉'s bare levels, and so the dipole, are those of its partly filled plane, and may be far from a real surface's. So may the line-up, where the crystals hardly bond.", "In the slab of Pb₂ZrTiO₆, the elements' potentials have shifted from the bulk's by amounts that differ by 0.36 eV, and their mean places its edges.", "The comparison with measurements had no search of the whole zone, and took every spin–orbit shift from r²SCAN, so it doesn't test how the edges of Bi₂Al₄O₉ and Pb₂ZrTiO₆ are found here."]}, "run_times": ["structure search with the learned potential PET-MAD and D3 (220 atoms): 1,172 s on 16 vCPUs (AMD EPYC).", "r²SCAN+rVV10 potentials and edges of a bulk crystal in our DFT code, 2 runs (10 to 30 atoms): 7 s each on 16 vCPUs (AMD EPYC).", "HSE06 band edges of a bulk crystal in our DFT code (30 atoms): 16 s on 60 vCPUs (AMD EPYC).", "HSE06 band edges of a bulk crystal in our DFT code (10 atoms): 39 s on 16 vCPUs (Intel Xeon).", "r²SCAN+rVV10 relaxation of a slab in our DFT code, 5 runs (100 to 220 atoms): 61 to 1,204 s each on 16 vCPUs (AMD EPYC, Intel Xeon).", "r²SCAN+rVV10 single point of a slab in our DFT code, 2 runs (220 atoms): 253 to 268 s each on 60 vCPUs (AMD EPYC, Intel Xeon).", "r²SCAN+rVV10 single point of a slab in our DFT code, 3 runs (100 to 120 atoms): 71 to 78 s each on 16 vCPUs (AMD EPYC).", "HSE06 band edges of Bi₂Al₄O₉, at listed points and over the zone, in our DFT code (30 atoms): 19 s on 16 vCPUs (AMD EPYC).", "HSE06 band edges of Bi₂Al₄O₉ over the zone, without and with spin–orbit coupling, each started from r²SCAN, in our DFT code (30 atoms): 317 s on 16 vCPUs (Intel Xeon).", "HSE06 band edges of Pb₂ZrTiO₆, at listed points and over the zone, in our DFT code (10 atoms): 21 s on 16 vCPUs (AMD EPYC).", "HSE06 band edges of Pb₂ZrTiO₆ over the zone, without and with spin–orbit coupling, each started from r²SCAN, in our DFT code (10 atoms): 351 s on 16 vCPUs (Intel Xeon)."]}